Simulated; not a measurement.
{"formula": "PtSe2O5", "space_group": "C2/c", "property": "effective masses", "method": {"name": "r²SCAN+rVV10 without spin–orbit coupling or phonons, as the bare bands' conductivity masses, averaged over each edge's carriers at 300 K", "program": "The DFT code and BoltzTraP2 26.3.1"}, "notes": ["A carrier's mass is the harmonic mean over directions.", "The distance to the next band is the least at one k-point, among the states within 0.1 eV of the edge.", "Spin–orbit coupling on its heavy atoms can change the masses markedly.", "Values are capped at 50 mₑ. A heavier mass is only rough, and the interpolation's noise can make it far too light.", "Coordinates of k are in the reciprocal axes of the conventional cell.", "The remaining notes are on the crystal's structure and ground state.", "In our tests on compounds of Rh, Ir, Pd, Pt or Au with oxygen or a halogen, the gap in r²SCAN+rVV10 was typically 30 to 50% narrower than HSE06's, which may itself be too wide."], "caution": "Some of these results are doubtful; see the notes after them.", "values": {"electron_mass_mₑ": 1.6, "electron_masses_by_direction_mₑ": {"along b": 0.99, "along c": 1.2, "normal to the bc plane": 17}, "electron_density_of_states_mass_mₑ": 3.0, "effective_density_of_conduction_states_at_300_K_per_cm3": 1.3e+20, "conduction_bottom_at": "near k = (0, 0.49, 0)", "distance_to_the_next_conduction_band_eV": 0.61, "hole_mass_mₑ": 0.99, "hole_masses_by_direction_mₑ": {"along c": 0.34, "along b": 22, "normal to the bc plane": "over 50"}, "hole_density_of_states_mass_mₑ": 6.0, "effective_density_of_valence_states_at_300_K_per_cm3": 3.7e+20, "valence_top_at": "zone-boundary point k = (0.5, 0.5, 0)", "distance_to_the_next_valence_band_eV": 0.53}, "structure": {"cell": {"a": 12.019, "b": 5.821, "c": 6.812, "beta": 104.14}, "sites": [["Pt", "4a", 0, 0, 0], ["Se", "8f", 0.1394, 0.3964, 0.3081], ["O", "4e", 0, 0.5265, 0.25], ["O", "8f", 0.1289, 0.2248, 0.1044], ["O", "8f", 0.1284, 0.2261, 0.5058]], "relaxed_in": "r²SCAN+rVV10", "starting_structure": "a guess, made by putting other elements into another crystal's structure, and relaxing or resizing it with learned potentials"}, "ground_state": {"method": "r²SCAN+rVV10", "program": "dft", "energy_above_hull_meV_per_atom": 68, "magnetic_order": "none"}, "notes_on_the_results": {"notes": ["The valence band comes within 0.02 eV of its top at a point near k = (0, 0.49, 0) too.", "Holes, whose edge lies at the zone-boundary point k = (0.5, 0.5, 0): 0.34 mₑ along c, 21.8 along b and 91 normal to the bc plane, with a harmonic mean of 0.99. Their band comes within 0.02 eV of that edge at a point near k = (0, 0.49, 0), where the gap counts as direct. Their density-of-states mass, with all bands and valleys, is 5.97 mₑ. At the edge's own wavevector, the next band lies 0.61 eV lower. Among the states within 0.1 eV of the edge, that vertical distance falls to about 0.53 eV.", "The gap of these bands, 1.20 eV, is well under HSE06's with spin–orbit coupling, 2.33, so their edges may be other states than the real ones, or have other shapes."], "on_the_method": {"known_error": "These bands' gap is far from HSE06's, which our tests don't cover, and a light band's mass can then be off by a factor of two or more."}}, "run_times": {"this_property": ["r²SCAN+rVV10 single point with band energies, 5 runs (16 atoms, 48 k-points): from 12 s (bands at 72 k-points) to 29 s (bands at 320 k-points) on 16 vCPUs, summing to 1.8 min.", "r²SCAN+rVV10 single point with band energies (16 atoms, 48 k-points, bands at 2 k-points): 26 s on 4 vCPUs (AMD EPYC).", "BoltzTraP2, band interpolation and Boltzmann transport (16 atoms, 2 bands, 573 irreducible k-points): 6 s on 4 vCPUs (AMD EPYC).", "Together these used 31 vCPU-minutes."]}}